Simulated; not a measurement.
{"series": "Adsorption of water and the alcohols, ROH, on fluorinated rutile SnO₂(110), with 4.7 terminal F and 4.7 bridging F per nm²", "what_changes": "the group R", "about": "These values are gathered from the members' own records, and the series may have further members that aren't given here. A pair of members is compared in the methods that have both. The methods disagree on it if two put it in opposite orders, each by more than any stated margin, and it's otherwise too close to tell if one is within that margin. Signs are counted likewise. A percentage is null where the mean size is within the margin. Agreement between methods doesn't show that they're right.", "quantities": [{"quantity": "adsorption energy, in eV", "methods_and_checks": ["Plane-wave PAW DFT, with one adsorbate in a periodic slab's cell. A learned potential proposed the poses, r²SCAN+rVV10 relaxed the best, and the other functionals took its lowest structure, which they relaxed again on metals and left as it was elsewhere, so another form may be lower in them. Each value is for the lowest structure found in which the adsorbate stays whole, counted from the clean slab and the free adsorbate, and is negative for binding. A member that reacted in every start, or in effect in its lowest structure, is missing. Reactions weren't searched for and no barrier was calculated, so a member with no remark on a lower product may be only metastable too. Members can also differ in their cell, as each one's coverage shows, and unlike surfaces in their slab's thickness and in how fully they're ended."], "members": [{"member": "MeOH", "note": "0.8 per nm²; O bonded to the surface's Sn at 2.25 Å, hydrogen-bonded; its class is unchecked against measurements", "r²SCAN+rVV10": -0.87, "rev-vdW-DF2": -0.68, "RPBE-D3": -0.43, "HSE06-D3": -0.72, "ωB97M-V": -0.84}, {"member": "EtOH", "note": "0.8 per nm²; O bonded to the surface's Sn at 2.22 Å, hydrogen-bonded; its class is unchecked against measurements", "r²SCAN+rVV10": -0.96, "rev-vdW-DF2": -0.76, "RPBE-D3": -0.52, "HSE06-D3": -0.82, "ωB97M-V": -0.93}, {"member": "iPrOH", "note": "0.8 per nm²; O bonded to the surface's Sn at 2.21 Å, hydrogen-bonded; its class is unchecked against measurements", "r²SCAN+rVV10": -1.03, "rev-vdW-DF2": -0.8, "RPBE-D3": -0.54, "HSE06-D3": -0.88, "ωB97M-V": -1.02}], "agreement": {"margin": 0.05, "all methods": {"on_each_member's_sign": {"agree": 3, "disagree": 0}, "on_each_pair's_order": {"agree": 2, "disagree": 0, "too_close_to_tell": 1}}, "rev-vdW-DF2 against r²SCAN+rVV10": {"on_each_member's_sign": {"agree": 3, "disagree": 0}, "on_each_pair's_order": {"agree": 2, "disagree": 0, "too_close_to_tell": 1}, "mean_difference": 0.207, "mean_absolute_difference_as_percent_of_the_mean_size": 21.7, "mean_absolute_difference_in_changes_between_members_as_percent_of_their_mean_size": 25.0}, "RPBE-D3 against r²SCAN+rVV10": {"on_each_member's_sign": {"agree": 3, "disagree": 0}, "on_each_pair's_order": {"agree": 2, "disagree": 0, "too_close_to_tell": 1}, "mean_difference": 0.457, "mean_absolute_difference_as_percent_of_the_mean_size": 47.9, "mean_absolute_difference_in_changes_between_members_as_percent_of_their_mean_size": 31.3}, "HSE06-D3 against r²SCAN+rVV10": {"on_each_member's_sign": {"agree": 3, "disagree": 0}, "on_each_pair's_order": {"agree": 3, "disagree": 0}, "mean_difference": 0.147, "mean_absolute_difference_as_percent_of_the_mean_size": 15.4, "mean_absolute_difference_in_changes_between_members_as_percent_of_their_mean_size": 6.3}, "ωB97M-V against r²SCAN+rVV10": {"on_each_member's_sign": {"agree": 3, "disagree": 0}, "on_each_pair's_order": {"agree": 3, "disagree": 0}, "mean_difference": 0.0233, "mean_absolute_difference_as_percent_of_the_mean_size": 2.4, "mean_absolute_difference_in_changes_between_members_as_percent_of_their_mean_size": 12.5}}}]}